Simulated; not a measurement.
{"formula": "PbBiO2At", "space_group": "I4mm", "property": "orbital make-up of the electronic states", "method": {"name": "r²SCAN, with Löwdin's projections of the states", "program": "our DFT code", "known_error": "In our tests on 61 crystals, our DFT code and VASP agreed within 0.05 eV on a centre and 1 point on a share nine times in ten, but another choice of orbitals often changes a share by 10 to 60% of itself, and typically moves a centre by 0.1 eV, or by 0.3 for an early metal's d and 0.7 for a metal's p."}, "notes": ["Our DFT code projects the states on free atoms' orbitals, made orthogonal by Löwdin's method, and our own script averages over energy, so counts and shares are approximate.", "A shell's centre is the mean energy of the middle 80% of its filled states, over all its element's atoms, and its marks are the means around their 10% and 90% points. Its count includes its share of the bonds, so a formally empty shell has one too.", "What a shell has below the lowest energy that is counted, as in the 2s bands of N, O and F, is left out, so its count can be short.", "Energies are from the valence-band top, and states are counted down to −12 eV, or −17 for Pb 6s and Bi 6s. A shell may have gaps between its marks, so its centre is a mean and needn't be a level. Weight in a distant band can pull a mark far out, and the centre too.", "The shares of the highest filled and the lowest empty state are means over any states that are degenerate with them. Those within 0.3 eV can differ, since a flatter band nearby can outweigh that state.", "The rest of the states lies in shells that aren't named, such as most elements' outer s, or in no orbital, as between the atoms.", "These states are calculated without spin–orbit coupling, which would split At 6p, Bi 6p and Pb 6p, and could mix or swap the make-up of the band edges.", "The remaining notes are on the crystal's structure and ground state.", "Nearly all the compounds of At from which the hull is built are copies of like elements' compounds, so a missing competing phase is likelier than usual.", "Spin–orbit coupling, left out unless a result names it, is strong in At. In our r²SCAN tests it raised four astatides' formation energies by 0.2 eV per At atom, lowered KAtF₄'s by as much, and narrowed the astatides' gaps by up to 0.9 eV.", "The ground state's two gaps alone don't show whether spin–orbit coupling has inverted the bands.", "The gap in r²SCAN is typically 20 to 30% too narrow, by our tests.", "With spin–orbit coupling a gap in r²SCAN is usually too narrow, unless the bands are inverted, so it needn't be nearer the real one than the gap without."], "structure": {"cell": {"a": 4.056, "c": 14.26}, "sites": [["Pb", "2a", 0, 0, 0], ["Bi", "2a", 0, 0, 0.3339], ["O", "4b", 0, 0.5, 0.4083], ["At", "2a", 0, 0, 0.6745]], "relaxed_in": "r²SCAN", "starting_structure": "a guess, made by putting other elements into another crystal's structure, with its cell estimated from like compounds, by learned potentials and a fit to DFT's volumes"}, "values": {"filled_shells": {"Pb 6s": {"electrons_per_atom": 1.8, "centre_eV": -6.33, "lower_mark_eV": -8.0, "upper_mark_eV": -1.0}, "Pb 6p": {"electrons_per_atom": 1.1, "centre_eV": -3.18, "lower_mark_eV": -5.0, "upper_mark_eV": -1.6}, "Bi 6s": {"electrons_per_atom": 1.8, "centre_eV": -9.48, "lower_mark_eV": -10.9, "upper_mark_eV": -2.3}, "Bi 6p": {"electrons_per_atom": 1.5, "centre_eV": -4.01, "lower_mark_eV": -5.2, "upper_mark_eV": -2.0}, "O 2p": {"electrons_per_atom": 4.9, "centre_eV": -3.24, "lower_mark_eV": -6.3, "upper_mark_eV": -1.4}, "At 6p": {"electrons_per_atom": 5.4, "centre_eV": -1.52, "lower_mark_eV": -3.5, "upper_mark_eV": -0.4}}, "shares_within_0.3_eV_of_the_valence_band_top_percent": {"At 6p": 94, "O 2p": 3, "Pb 6s": 1, "Bi 6p": 1, "the rest": 1}, "shares_within_0.3_eV_of_the_conduction_band_bottom_percent": {"Bi 6p": 64, "Pb 6p": 10, "At 6p": 9, "Pb 6s": 3, "O 2p": 2, "Bi 6s": 1, "the rest": 11}, "shares_of_the_highest_filled_state_percent": {"At 6p": 99, "the rest": 1}, "shares_of_the_lowest_empty_state_percent": {"Bi 6p": 62, "Pb 6p": 15, "At 6p": 4, "O 2p": 1, "the rest": 17}}, "ground_state": {"method": "r²SCAN", "program": "our DFT code", "energy_above_hull_meV_per_atom": 0, "magnetic_order": "none"}, "run_times": {"this_property": ["Our DFT code, r²SCAN single point with density of states (5 atoms, 7×7×7 k-mesh, 14×14×14 k-mesh for the density of states): 46 s on 4 vCPUs (Intel Xeon)."]}}